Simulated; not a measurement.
{"property": "nucleation of a metal on a surface: a small cluster, flat against heaped", "metal": "Ru", "atoms": 5, "substrate": "Cu(111)", "series": ["Ru clusters on Cu(111), by the number of atoms", "Clusters of 5 atoms on Cu(111), by the metal", "Clusters of 5 Ru atoms, by the substrate"], "slab": "The slab was cut from the bulk crystal, and its lowest 32 atoms are held. Its cell has 64 atoms.", "method": "Plane-wave PAW DFT, with a dipole correction, a 3×3 k-mesh and 0.15 eV of Gaussian smearing, from which the energies are extrapolated to none. r²SCAN+rVV10 (cutoff 450 eV) chose the structures. RPBE (420 eV) and PBEsol (420 eV) relaxed those again wherever they give a value, with no wider search. Each of these has its own lattice constant. In the DFT code each final energy had a search for lower electronic states with collinear spins, which doesn't try every magnetic order. There is no spin–orbit, zero-point or thermal term, and no vibrations were calculated. The free atom is in each method's lowest state, which needn't be the real atom's.", "search": "The learned potentials PET-MAD-S v1.6.0 and PET-OMat-S v1.0.0 (with D3) relaxed 200 random, grown and altered starts, and any that split or came within 4.3 Å of its periodic image was dropped. r²SCAN+rVV10 at 450 eV on a 2×2 k-mesh shifted off Γ began to relax 17 of their low structures, and went on with 5, of which 3 had the full settings. A potential also chose some of the relaxations' steps, but every structure here ends on DFT's own forces (at most 0.06 eV/Å, or 0.08 in the other relaxed methods).", "definitions": "A cluster is heaped if an atom sits on top of others, or stands over 1.2 Å above one and clearly further from the slab, so an upright one counts. Any other is called flat, and can be tilted, puckered or even three-dimensional. Either may be a saddle. One under which a bond of the slab has parted counts apart, as reacted. Reactions, alloying and defects weren't searched for. But for their difference, the energies are of the lower of flat and heaped, and a positive binding is a gain.", "known_errors": "This method missed our own marks against measurements. In r²SCAN+rVV10, dimers' binding on metals had a median error of 47% (0.09 eV; always guessing the measured median gives 34%), too strong in 6 of 14, with the right sign in 10 of 11 changes over 0.1 eV. Lone atoms' binding, nearly all on metals, had a median error of 26% (0.53 eV; always guessing the measured median gives 15%), too strong in 21 of 26, with the right sign in 48 of 62 changes over 0.1 eV. Whether the flat cluster of six is the lower gave the observed wetting in 50 of 59 pairs, and wrongly said 'wets' in 9 and 'does not wet' in 0, while guessing that metals alone are wetted gets 50. No nitride, silica or passivated face was among these. A search of twice the effort from another seed, on 25 random pairs of this sort, ended over 0.1 eV lower for 8 of 129 structures and as much higher for 1 (by at most 1.2 eV, or 11% of that one's binding against free atoms). It found 6 forms that the first hadn't, and missed 3. With a denser mesh (and a metal one layer thicker) or a wider sheet, the binding per atom of 12 clusters of four against free atoms moved by at most 0.09 eV (2%). Heaped less flat moved by at most 0.11 eV (10% of its mean size), but for one case whose new search missed the lowest heap, by 2.0 eV.", "doubts": ["Some of these results are doubtful; see the notes after them."], "energies_eV": {"heaped less flat, for the whole cluster (positive if flat is lower)": {"r²SCAN+rVV10": 0.3, "RPBE": -0.07, "PBEsol": -0.12}, "binding per atom, against lone adatoms": {"r²SCAN+rVV10": 1.3, "RPBE": 1.46, "PBEsol": 1.81}, "binding of the last atom, against a lone adatom": {"r²SCAN+rVV10": 1.22, "RPBE": 1.35, "PBEsol": 1.7}, "energy per atom over the bulk metal": {"r²SCAN+rVV10": 1.92, "RPBE": 1.79, "PBEsol": 2.09}, "binding per atom, against free atoms": {"r²SCAN+rVV10": 4.75, "RPBE": 4.19, "PBEsol": 5.68}, "binding against two clusters, of 3 and 2 atoms": {"r²SCAN+rVV10": 1.94, "RPBE": 2.09, "PBEsol": 2.63}}, "agreement_on_the_sign": {"heaped less flat, for the whole cluster (positive if flat is lower)": "the methods disagree", "binding per atom, against lone adatoms": "all 3 methods agree"}, "changes_of_form": ["The methods' values for the heaped cluster are of unlike magnetic states, whose atoms' moments sum to 7.9 μB in r²SCAN+rVV10, 0.0 μB in RPBE and 0.0 μB in PBEsol."], "structures_in_r²SCAN+rVV10": {"surface_cell_ang": [[10.07, 0.0], [5.04, 8.72]], "flat": {"shape": "planar", "raised_atoms": 0, "distances_between_neighbours_ang": [2.34, 2.34, 2.34, 2.34, 2.34], "each_atom's_nearest_in_the_slab_ang": ["Cu 2.47, Cu 2.53, Cu 2.77", "Cu 2.50, Cu 2.57, Cu 2.65", "Cu 2.47, Cu 2.53, Cu 2.78", "Cu 2.50, Cu 2.58, Cu 2.64", "Cu 2.51, Cu 2.51, Cu 2.58"], "heights_over_the_clean_slab's_highest_atom_but_H_ang": [2.04, 2.11, 2.04, 2.12, 1.96], "largest_move_of_a_slab_atom_but_H_ang": 0.18, "bader_charge_e": -0.06, "atoms'_Hirshfeld_moments_muB": [1.6, 1.6, 1.6, 1.6, 1.5], "moment_of_the_cell_muB": 9.3, "work_function_eV": 4.28, "binding_within_the_cluster_lifted_off_and_frozen_eV": 12.73, "binding_of_that_frozen_cluster_to_the_slab_eV": 11.02, "distance_to_its_periodic_image_ang": 6.2, "atoms_from_its_middle_ang": ["Ru 0.42 1.98 -0.02", "Ru 0.80 -1.81 0.06", "Ru -1.50 -1.36 -0.01", "Ru 1.97 0.22 0.06", "Ru -1.69 0.97 -0.09"], "nearest_slab_atoms_ang": ["Cu -0.70 1.88 -2.22", "Cu -1.98 -0.35 -2.21", "Cu 1.92 -2.56 -2.04", "Cu 3.17 -0.39 -2.04", "Cu -0.61 -2.57 -2.05", "Cu 1.92 1.81 -2.05", "Cu 0.53 -0.31 -2.01", "Cu -3.19 1.84 -1.99", "Cu 0.64 3.97 -1.93", "Cu -3.12 -2.55 -1.93"]}, "heaped": {"shape": "three-dimensional", "raised_atoms": 1, "distances_between_neighbours_ang": [2.39, 2.39, 2.4, 2.4, 2.54, 2.54, 2.55, 2.55], "each_atom's_nearest_in_the_slab_ang": ["Cu 2.50, Cu 2.58, Cu 2.60", "Cu 2.50, Cu 2.59, Cu 2.60", "Cu 4.29", "Cu 2.50, Cu 2.59, Cu 2.60", "Cu 2.50, Cu 2.58, Cu 2.60"], "heights_over_the_clean_slab's_highest_atom_but_H_ang": [2.03, 2.04, 3.93, 2.04, 2.03], "largest_move_of_a_slab_atom_but_H_ang": 0.16, "bader_charge_e": 0.14, "atoms'_Hirshfeld_moments_muB": [1.3, 1.4, 2.5, 1.4, 1.3], "moment_of_the_cell_muB": 8.6, "work_function_eV": 4.19, "binding_within_the_cluster_lifted_off_and_frozen_eV": 14.11, "binding_of_that_frozen_cluster_to_the_slab_eV": 9.35, "distance_to_its_periodic_image_ang": 6.9, "atoms_from_its_middle_ang": ["Ru -1.64 -0.44 -0.38", "Ru 1.64 0.44 -0.38", "Ru 0.00 0.00 1.52", "Ru 0.44 -1.64 -0.38", "Ru -0.44 1.64 -0.38"], "nearest_slab_atoms_ang": ["Cu -0.64 -1.13 -2.57", "Cu 0.65 1.12 -2.57", "Cu -1.92 1.11 -2.42", "Cu 1.93 -1.11 -2.42", "Cu -0.64 3.30 -2.37", "Cu -3.18 -1.10 -2.37", "Cu 0.65 -3.30 -2.37", "Cu 3.18 1.09 -2.37"]}}, "lone_adatom": {"binding_against_the_free_atom_eV": {"r²SCAN+rVV10": 3.45, "RPBE": 2.73, "PBEsol": 3.87}, "in_r²SCAN+rVV10": {"each_atom's_nearest_in_the_slab_ang": ["Cu 2.43, Cu 2.44, Cu 2.44"], "heights_over_the_clean_slab's_highest_atom_but_H_ang": [1.88], "largest_move_of_a_slab_atom_but_H_ang": 0.07, "bader_charge_e": 0.1, "atoms'_Hirshfeld_moments_muB": [2.6], "moment_of_the_cell_muB": 3.0, "work_function_eV": 4.37}}, "free_atom's_unpaired_electrons": {"r²SCAN+rVV10": 4.0, "RPBE": 4.0, "PBEsol": 4.0}, "bulk_metal_cohesive_energy_eV": {"r²SCAN+rVV10": 6.67, "RPBE": 5.98, "PBEsol": 7.77}, "clean_slab_in_r²SCAN+rVV10": {"work_function_eV": 4.93}, "other_runs": "Those of the lone adatom, the clean slab and the other references are in this pair's record of two atoms, and each smaller cluster's in its own.", "notes_on_the_results": {"doubts": ["The program questioned the state or energy of the heaped cluster in RPBE (unconfirmed_state)."]}, "run_times": ["search for a cluster's structures on the learned potential PET-MAD-S v1.6.0 (69 atoms): 360 s on 8 vCPUs (AMD EPYC).", "search for a cluster's structures on the learned potential PET-OMat-S v1.0.0 (69 atoms): 234 s on 8 vCPUs (AMD EPYC).", "r²SCAN+rVV10 points of a first look at a cluster (first steps chosen on PET-MAD-S v1.6.0, corrected to them), in the DFT code, 10 runs (69 atoms): 116 to 255 s each on 8 vCPUs (AMD EPYC).", "r²SCAN+rVV10 points of a first look at a cluster (first steps chosen on PET-OMat-S v1.0.0, corrected to them), in the DFT code, 7 runs (69 atoms): 127 to 322 s each on 8 vCPUs (AMD EPYC).", "r²SCAN+rVV10 points that relax a cluster (first steps chosen on PET-MAD-S v1.6.0, corrected to them), in the DFT code, 2 runs (69 atoms): 221 to 244 s each on 8 vCPUs (AMD EPYC).", "r²SCAN+rVV10 points that relax a cluster, with the search for lower states (first steps chosen on PET-MAD-S v1.6.0, corrected to them), in the DFT code, 3 runs (69 atoms): 787 to 894 s each on 16 vCPUs (AMD EPYC).", "RPBE points that relax a cluster, with the search for lower states (first steps chosen on PET-MAD-S v1.6.0, corrected to them), in the DFT code, 2 runs (69 atoms): 561 to 1,495 s each on 16 vCPUs (AMD EPYC).", "PBEsol points that relax a cluster, with the search for lower states (first steps chosen on PET-MAD-S v1.6.0, corrected to them), in the DFT code, 2 runs (69 atoms): 518 to 720 s each on 16 vCPUs (AMD EPYC).", "r²SCAN+rVV10 single points of a cluster lifted off its slab, with the search for lower states, in the DFT code, 2 runs (5 atoms): 202 to 310 s each on 8 vCPUs (AMD EPYC)."]}